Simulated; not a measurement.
{"series": "Wet etching by OH⁻ with N(CH₃)₄⁺, with 3 further water molecules: Si–N(SiH₃)₂, with NH₂ or F on the centre", "what_changes": "the number of F groups on the centre", "about": "These values are gathered from the members' own records, and the series may have further members that aren't given here. A pair of members is compared in the methods that have both. The methods disagree on it if two put it in opposite orders, each by more than any stated margin, and it's otherwise too close to tell if one is within that margin. Signs are counted likewise. A percentage is null where the mean size is within the margin. Agreement between methods doesn't show that they're right.", "quantities": [{"quantity": "the free-energy barrier at 25 °C, in kJ/mol, as the largest rise from the separate reactants, their complex or an intermediate", "methods_and_checks": ["Each cluster is a free molecule, whose name gives the bond that breaks after a dash, or as atoms 1 and 2 of its SMILES, and one step's rate isn't a film's etch rate. The functionals' values are def2-TZVPD single points by PySCF 2.15.1, in SMD water unless another continuum is named, on B3LYP-D4's structures, which a learned potential proposed, and with B3LYP-D4's vibrations. Any CCSD(T) is Psi4 1.11's DLPNO, with MP2's correction to the basis limit and ωB97M-V's solvation. The separate reactants are the cluster alone, and the etchant with its waters, each at 1 mol/L but for water, which is pure. Every method's barrier is along the path whose top is the lowest found by ωB97M-V, though it may start from a minimum beside that path, and every method's highest free energy is on that same path, which needn't be the lowest by the other methods. These calculations missed their check against measurements. ωB97M-V's barriers are 13 kJ/mol (17%) off on average for molecules in water, and order 49 of 53 clearly different pairs rightly, but its differences are about as far off as the measured ones are large. Against films' etch rates it's 27 kJ/mol (30%) off for Si, Ge and their compounds, and 44 (54%) too low for metals' oxides. It orders only 24 of 35 clear pairs of films rightly, and wrongly makes nitride faster than silica in dilute HF, and Ge slower than Si in H₂O₂.", "Water's own path also runs in such a bath, so a barrier above water's doesn't mean that this etchant slows the step.", "The etchant's parts start together, and the cost of bringing them together from a dilute bath is left out."], "members": [{"member": "Si(NH₂)₃–N(SiH₃)₂", "note": "Associative. Its zero leaves out the coming together of C₄H₁₂N⁺ and OH⁻ from a dilute bath, whose free energy is +6 kJ/mol by ωB97M-V at 1 mol/L, from three waters round each.", "ωB97M-V": 52.0, "PBE0-D3(BJ)": 53.9, "r²SCAN-D4": 52.3, "LC-ωPBE-D3(BJ)": 57.0, "ωB97M-V in C-PCM": 54.6}, {"member": "Si(NH₂)₂F–N(SiH₃)₂", "note": "Associative. Its zero leaves out the coming together of C₄H₁₂N⁺ and OH⁻ from a dilute bath, whose free energy is +6 kJ/mol by ωB97M-V at 1 mol/L, from three waters round each.", "ωB97M-V": 54.0, "PBE0-D3(BJ)": 49.3, "r²SCAN-D4": 49.2, "LC-ωPBE-D3(BJ)": 58.8, "ωB97M-V in C-PCM": 57.9}, {"member": "Si(NH₂)F₂–N(SiH₃)₂", "note": "Associative. Its zero leaves out the coming together of C₄H₁₂N⁺ and OH⁻ from a dilute bath, whose free energy is +6 kJ/mol by ωB97M-V at 1 mol/L, from three waters round each.", "ωB97M-V": 65.1, "PBE0-D3(BJ)": 66.4, "r²SCAN-D4": 59.0, "LC-ωPBE-D3(BJ)": 65.2, "ωB97M-V in C-PCM": 76.5}, {"member": "SiF₃–N(SiH₃)₂", "note": "Associative. Its zero leaves out the coming together of C₄H₁₂N⁺ and OH⁻ from a dilute bath, whose free energy is +6 kJ/mol by ωB97M-V at 1 mol/L, from three waters round each.", "ωB97M-V": 86.2, "PBE0-D3(BJ)": 76.9, "r²SCAN-D4": 70.6, "LC-ωPBE-D3(BJ)": 82.9, "ωB97M-V in C-PCM": 87.9}], "agreement": {"margin": 4.0, "all methods": {"on_each_member's_sign": {"agree": 4, "disagree": 0}, "on_each_pair's_order": {"agree": 5, "disagree": 0, "too_close_to_tell": 1}}, "PBE0-D3(BJ) against ωB97M-V": {"on_each_member's_sign": {"agree": 4, "disagree": 0}, "on_each_pair's_order": {"agree": 5, "disagree": 0, "too_close_to_tell": 1}, "mean_difference": -2.7, "mean_absolute_difference_as_percent_of_the_mean_size": 6.7, "mean_absolute_difference_in_changes_between_members_as_percent_of_their_mean_size": 34.8}, "r²SCAN-D4 against ωB97M-V": {"on_each_member's_sign": {"agree": 4, "disagree": 0}, "on_each_pair's_order": {"agree": 5, "disagree": 0, "too_close_to_tell": 1}, "mean_difference": -6.55, "mean_absolute_difference_as_percent_of_the_mean_size": 10.4, "mean_absolute_difference_in_changes_between_members_as_percent_of_their_mean_size": 43.1}, "LC-ωPBE-D3(BJ) against ωB97M-V": {"on_each_member's_sign": {"agree": 4, "disagree": 0}, "on_each_pair's_order": {"agree": 5, "disagree": 0, "too_close_to_tell": 1}, "mean_difference": 1.65, "mean_absolute_difference_as_percent_of_the_mean_size": 5.1, "mean_absolute_difference_in_changes_between_members_as_percent_of_their_mean_size": 26.0}, "ωB97M-V in C-PCM against ωB97M-V": {"on_each_member's_sign": {"agree": 4, "disagree": 0}, "on_each_pair's_order": {"agree": 5, "disagree": 0, "too_close_to_tell": 1}, "mean_difference": 4.9, "mean_absolute_difference_as_percent_of_the_mean_size": 7.6, "mean_absolute_difference_in_changes_between_members_as_percent_of_their_mean_size": 26.7}}}, {"quantity": "the path's highest free energy above the separate reactants at 25 °C, in kJ/mol", "methods_and_checks": ["Each cluster is a free molecule, whose name gives the bond that breaks after a dash, or as atoms 1 and 2 of its SMILES, and one step's rate isn't a film's etch rate. The functionals' values are def2-TZVPD single points by PySCF 2.15.1, in SMD water unless another continuum is named, on B3LYP-D4's structures, which a learned potential proposed, and with B3LYP-D4's vibrations. Any CCSD(T) is Psi4 1.11's DLPNO, with MP2's correction to the basis limit and ωB97M-V's solvation. The separate reactants are the cluster alone, and the etchant with its waters, each at 1 mol/L but for water, which is pure. Every method's barrier is along the path whose top is the lowest found by ωB97M-V, though it may start from a minimum beside that path, and every method's highest free energy is on that same path, which needn't be the lowest by the other methods. These calculations missed their check against measurements. ωB97M-V's barriers are 13 kJ/mol (17%) off on average for molecules in water, and order 49 of 53 clearly different pairs rightly, but its differences are about as far off as the measured ones are large. Against films' etch rates it's 27 kJ/mol (30%) off for Si, Ge and their compounds, and 44 (54%) too low for metals' oxides. It orders only 24 of 35 clear pairs of films rightly, and wrongly makes nitride faster than silica in dilute HF, and Ge slower than Si in H₂O₂.", "Water's own path also runs in such a bath, so a barrier above water's doesn't mean that this etchant slows the step.", "The etchant's parts start together, and the cost of bringing them together from a dilute bath is left out."], "members": [{"member": "Si(NH₂)₃–N(SiH₃)₂", "ωB97M-V": 52.0, "PBE0-D3(BJ)": 53.9, "r²SCAN-D4": 52.3, "LC-ωPBE-D3(BJ)": 57.0, "ωB97M-V in C-PCM": 54.6}, {"member": "Si(NH₂)₂F–N(SiH₃)₂", "ωB97M-V": 41.0, "PBE0-D3(BJ)": 45.4, "r²SCAN-D4": 41.3, "LC-ωPBE-D3(BJ)": 47.2, "ωB97M-V in C-PCM": 38.6}, {"member": "Si(NH₂)F₂–N(SiH₃)₂", "ωB97M-V": 39.0, "PBE0-D3(BJ)": 41.9, "r²SCAN-D4": 38.4, "LC-ωPBE-D3(BJ)": 43.9, "ωB97M-V in C-PCM": 34.4}, {"member": "SiF₃–N(SiH₃)₂", "ωB97M-V": 27.4, "PBE0-D3(BJ)": 30.9, "r²SCAN-D4": 28.2, "LC-ωPBE-D3(BJ)": 30.7, "ωB97M-V in C-PCM": 31.2}], "agreement": {"margin": 4.0, "all methods": {"on_each_member's_sign": {"agree": 4, "disagree": 0}, "on_each_pair's_order": {"agree": 4, "disagree": 0, "too_close_to_tell": 2}}, "PBE0-D3(BJ) against ωB97M-V": {"on_each_member's_sign": {"agree": 4, "disagree": 0}, "on_each_pair's_order": {"agree": 5, "disagree": 0, "too_close_to_tell": 1}, "mean_difference": 3.17, "mean_absolute_difference_as_percent_of_the_mean_size": 8.0, "mean_absolute_difference_in_changes_between_members_as_percent_of_their_mean_size": 10.7}, "r²SCAN-D4 against ωB97M-V": {"on_each_member's_sign": {"agree": 4, "disagree": 0}, "on_each_pair's_order": {"agree": 5, "disagree": 0, "too_close_to_tell": 1}, "mean_difference": 0.2, "mean_absolute_difference_as_percent_of_the_mean_size": 1.3, "mean_absolute_difference_in_changes_between_members_as_percent_of_their_mean_size": 5.5}, "LC-ωPBE-D3(BJ) against ωB97M-V": {"on_each_member's_sign": {"agree": 4, "disagree": 0}, "on_each_pair's_order": {"agree": 5, "disagree": 0, "too_close_to_tell": 1}, "mean_difference": 4.85, "mean_absolute_difference_as_percent_of_the_mean_size": 12.2, "mean_absolute_difference_in_changes_between_members_as_percent_of_their_mean_size": 11.6}, "ωB97M-V in C-PCM against ωB97M-V": {"on_each_member's_sign": {"agree": 4, "disagree": 0}, "on_each_pair's_order": {"agree": 4, "disagree": 0, "too_close_to_tell": 2}, "mean_difference": -0.15, "mean_absolute_difference_as_percent_of_the_mean_size": 8.4, "mean_absolute_difference_in_changes_between_members_as_percent_of_their_mean_size": 39.8}}}]}